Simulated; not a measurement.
{"film": "amorphous Ga–Zn oxide (Ga:Zn = 1:1)", "defect": "one added Cl", "method": "Plane-wave PAW DFT in our DFT code, at the one k-point (¼, ¼, ¼) and at the film's own fixed lattice. r²SCAN found the structures, with the middle of a smooth cutoff at 330 eV in the searches and then at 540 eV. HSE06, DD-PBE0 and HISS are single points at those structures, at 510 eV. DD-PBE0 has 1/ε∞ = 0.306 of exact exchange, by the film's calculated ε∞, and HISS is a double range-separated hybrid. An even number of electrons was relaxed without spin, and then tested for a lower magnetic state in r²SCAN, but not in the hybrids. \"HSE06, relaxed\" is no single point, but has each structure converged again in HSE06. At each charge DFT relaxed starting structures about the site. Where a first round of those gave a form of the wanted sort, with an even number of electrons, a learned potential proposed more. The lowest form of that sort was taken, which needn't be the lowest in the cell. Where hops were searched, it then settled, step by step, into any lower minimum that it reaches with its charge kept, either over less than 0.2 eV or, if that minimum is no hop away, by a way no higher than its lowest hop. The film wasn't annealed about it. Only the ion Cl⁻ was searched, between the film's atoms or in the place of an O that it pushes out. The first starts lay within about 3.5 Å of the chosen O, and were followed wherever they relaxed to. A hop moves the defect by over 1.5 Å, or changes which anions are bonded to each other. It keeps its charge all the way, and in r²SCAN has a barrier back of at least 0.15 eV. Ways on which the charge leaves for a band weren't aimed at, and don't count. A move of under 2.5 Å counts only if the ion both loses a metal and gains one. Changing places with an O was hardly searched. A hop may only cross the void that it's in, and leaving that can take several times as much, so the lowest doesn't show how mobile it is. A hop's barrier is r²SCAN's highest saddle over the start, with no zero-point energy or correction for images. Where it has several, those within 0.1 eV of that one were tested too, and some lower ones, as where its prefactor is large. Its rate adds the waiting time over any of them that lengthens the wait by a quarter or more in some method. An untested one may still be the slowest. A rate is along that one way, and counts no time in any minimum but the start. A hop's end may fall further. A single hop may be undone, so these aren't the activation energies of diffusion. Rates are from harmonic transition-state theory with quantum modes and no thermal expansion, times Skodje and Truhlar's tunnelling factor for a parabolic barrier. A prefactor is one saddle's rate divided by exp(−barrier/kT), so it includes the zero-point energy, which the barrier leaves out. Every method's rate has r²SCAN's prefactor, in which any other mode within 15 cm⁻¹ of zero counts as 15. A hop is a site's lowest of its sort in r²SCAN, even where the defect would sooner ionise. A site has no value where none of that sort was converged, and may have none where its search suggests a lower one, so those that have one needn't be typical. Nor has it one in a method in which the hop is shallow, with a filled level at its start or a counted saddle over the conduction edge or within 0.3 eV of it. Of a site's hops that end with the same sort of bonds among anions, only the lowest counts, and none does where a lower way was left unjoined. Two sites that lead to one form and hop count once. Each quantity is over the sites that have it in all the methods shown, if there are at least four, and a method that lacks over a fifth of its sites isn't shown. Any groups are by the metals about the defect's anion at the start.", "film's_making": "The film is modelled by 8 cubic, periodic and stoichiometric cells of 162 atoms, with no surface and no hydrogen of their own. A learned potential cooled each from a melt, at 10 K/ps from 1,900 to 700 K, at no pressure. r²SCAN relaxed the cells to zero pressure, though a cube keeps a shear stress of about 1 GPa, and aged them: it put a vacancy (neutral, and +2) or a proton at each O, or a hydride beside each metal atom, relaxed, undid that and relaxed again, and kept any form that was over 0.04 eV lower with no O–O or metal–metal bond. A wider search can still find lower ones. A sputtered or ALD film isn't made so, and its structure may differ.", "known_errors": {"hops": "At 14 sites of seven such defects in two compositions, r²SCAN's search was repeated with about twice the starts and paths. Two, of F and Cl in an O's place, found lower starts and hadn't ended. Of the others' 14 lowest barriers, eight stayed within 0.05 eV, and six fell, by 3 to 23%, so a lower hop is often missed. Converged again in cells four times as large, in r²SCAN at the lower cutoff, 13 barriers moved by 0.06 eV (root mean square; 4% of their mean), and one of them by about 20%. Another, which moves 26 atoms, didn't converge there. At the same structures, 94 r²SCAN barriers, none of them O₂'s, differed in VASP by 0.05 eV (root mean square; 4% of their mean), and the oxide ion's by 9%. Against the RPA at the same structures, 131 barriers of F, Cl, N₂ and the oxide ion differed by 8% in r²SCAN, 4% in HSE06, 5% in DD-PBE0 and 14% in HISS (root mean squares, over their mean of 1.3 eV). These defects' prefactors weren't tested, and nor was the harmonic approximation."}, "lab_check": {"hops": "We know of no measured barrier or rate that is surely this defect's, so these values are unchecked."}, "density_g/cm³": 5.17, "sites": "8 in 8 cells, each an O that was chosen at random, apart from its cell's others", "sites_at_which_a_hop_was_found,_by_charge": {"−1": 8}, "the barrier of the lowest hop found at charge −1 (Cl moves to another place), in eV": {"sites": 8, "mean": {"r²SCAN": 1.3, "HSE06": 1.34, "DD-PBE0": 1.34, "HISS": 1.37, "HSE06, relaxed": 1.34}, "standard_deviation": {"r²SCAN": 0.65, "HSE06": 0.67, "DD-PBE0": 0.68, "HISS": 0.69, "HSE06, relaxed": 0.67}, "least": {"r²SCAN": 0.8, "HSE06": 0.83, "DD-PBE0": 0.82, "HISS": 0.83, "HSE06, relaxed": 0.84}, "most": {"r²SCAN": 2.79, "HSE06": 2.86, "DD-PBE0": 2.9, "HISS": 2.99, "HSE06, relaxed": 2.86}}, "log10 of the rate per second of the lowest hop found at charge −1 (Cl moves to another place), at 100 °C": {"sites": 8, "mean": {"r²SCAN": -5.0, "HSE06": -5.5, "DD-PBE0": -5.5, "HISS": -5.9, "HSE06, relaxed": -5.5}, "standard_deviation": {"r²SCAN": 9.0, "HSE06": 9.2, "DD-PBE0": 9.3, "HISS": 9.5, "HSE06, relaxed": 9.2}}, "log10 of the rate per second of the lowest hop found at charge −1 (Cl moves to another place), at 250 °C": {"sites": 8, "mean": {"r²SCAN": 0.1, "HSE06": -0.2, "DD-PBE0": -0.3, "HISS": -0.6, "HSE06, relaxed": -0.3}, "standard_deviation": {"r²SCAN": 6.4, "HSE06": 6.6, "DD-PBE0": 6.6, "HISS": 6.8, "HSE06, relaxed": 6.6}}, "log10 of the rate per second of the lowest hop found at charge −1 (Cl moves to another place), at 400 °C": {"sites": 8, "mean": {"r²SCAN": 2.9, "HSE06": 2.6, "DD-PBE0": 2.6, "HISS": 2.3, "HSE06, relaxed": 2.6}, "standard_deviation": {"r²SCAN": 5.0, "HSE06": 5.1, "DD-PBE0": 5.2, "HISS": 5.3, "HSE06, relaxed": 5.1}}}